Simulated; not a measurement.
{"reaction": "SiH3Cl + SiH4 → Si2H6 + HCl", "what": "Silylation in the gas: the SiH3 of SiH4 takes the place of Cl on Si, and that leaves with its H.", "about": "One reaction of two uncharged molecules in the gas. The first is a precursor for atomic layer or chemical vapour deposition, a fragment of one or the product of its earlier exchanges, and the other a co-reactant, etchant, by-product or radical that it may meet. Such reactions run where doses overlap, and are only analogues of those on a surface. The reaction was listed by rule, so the same pair may react faster in another way, and its molecules may never have been made. Each is taken as a monomer, though some, such as BH3 and many of Al's, dimerise. Formulas show which atoms are joined, and no multiple bonds.", "method": {"program": "PySCF 2.15.1, in Gaussian basis sets with density fitting. Elements beyond Kr have scalar-relativistic core potentials, and lighter ones no relativity.", "search": "The learned potential OrbMol-v2 searched each molecule's shapes, conformers and spins. It sought the path from random guesses with the bonds half made, and by drawing the free molecules together, and followed each saddle down on both sides. Isomers of one complex are taken to interconvert freely.", "structures": "The lowest few forms of each molecule and the lowest path's saddles were relaxed in ωB97X-D3(BJ), in def2-TZVP with def2-SVP on C and H. So were that path's intermediates, and the reactants' complex and the deepest one where the potential binds them by over 34 kJ/mol, in one whole spin. That functional also gave the harmonic vibrations (by finite differences), the dipoles, the Mayer bond orders and the Hirshfeld charges, whose free atoms are spherical, spin-restricted Hartree–Fock ones.", "energies": "Single points on those structures in def2-TZVPD, with no counterpoise correction. ωB97M-V is the main method, and each molecule has the spin that is lowest in it. Open shells are unrestricted, and so is a singlet saddle, pair's complex or molecule with a partly filled d shell, where ωB97X-D3(BJ) finds that lower. Those states were tested for stability only in that functional, from which the others start. The d⁰ molecules of Cr, Ru and Os were tested too, unless a doubt says otherwise, but are taken as open shells only where all four functionals prefer that by 8 kJ/mol or more, since exact exchange favours it. Other singlet molecules are restricted and untested. r²SCAN has no exact exchange, and usually puts barriers too low. Spin–orbit coupling is left out, but for the levels of free O, OH and halogen atoms, which are from separate first-order PBE0 runs in our DFT code.", "CCSD(T)": "On restricted Hartree–Fock orbitals with a frozen core, in def2-TZVPP, plus MP2's change on going to def2-QZVPP. It isn't extrapolated to a complete basis. Transition metals' outer s and p shells, and the d shells of Ga to Br and In to I, are correlated in these valence bases with no counterpoise correction, which overbinds their saddles and complexes (by up to 26 kJ/mol, or 39%, in a few tests in MP2).", "thermal_terms": "Ideal gases at 1 bar, of rigid rotors with unscaled harmonic vibrations, each in one conformer. The entropy of modes under about 100 cm⁻¹ is damped by Grimme's formula. All the methods share these terms.", "rates": "Transition-state theory from the free reactants over each saddle, with Eckart's tunnelling. That is in series with their meeting, as hard spheres 5 Å across, and with the products' parting, by detailed balance with such a meeting (or for a single product, with its falling apart at kT/h). They're forward rates, in the limit of high pressure, with any complex in a steady state. An error of 10 kJ/mol changes one eightfold at 300 °C. The shared entropies' error can be tenfold too, and isn't in the spread."}, "known_errors": ["Against measurements on small molecules, ωB97M-V missed three of our five marks. Its reaction enthalpies are off by 7 kJ/mol on average (8%) in 27 cases with no transition metal, which passed, and by 20 (24%) in 14 with one, which missed. Its 16 rates of abstraction are off threefold on average, which passed. Its 12 other rates are off twentyfold, and their changes between like cases by 106%, which missed. The worst are its only two of transition metals: Ti(NMe2)4 with NH3 is ten million times too slow, for no known reason, and Fe(CO)4 with H2, which changes spin, 20,000 times too fast. Its 20 activation energies are off by 7 kJ/mol (42%), which missed. In that order CCSD(T), which lacks that Ti case, is off by 6%, 16%, elevenfold, eightfold and 21%. Four more cases have no calculated rate. Nearly all the rates are of silanes and germanes, and none is of Mo, W, Ru, Rh or Ir, nor of an exchange between centres, a silylation, an addition to an oxo or a transfer of O.", "In 47 random cases with a rate, most of them small, a separate search from other random starts gave one over ten times higher in 1 (2%), by 300,000 times, and over ten times lower in 2.", "DFT refines only the potential's lowest saddle for a stage, unless that fails. "], "molecules": {"SiH3Cl": {"spin": "singlet", "reacting_bonds": ["Si–Cl 2.05 Å, order 1.13"], "charges_e": ["Si +0.34"], "dipole_D": 1.34, "symmetry_number": 3}, "SiH4": {"spin": "singlet", "reacting_bonds": ["H–Si 1.48 Å, order 0.96"], "dipole_D": 0.0, "symmetry_number": 12}, "Si2H6": {"spin": "singlet", "reacting_bonds": ["Si–Si 2.33 Å, order 0.95"], "charges_e": ["Si +0.20"], "dipole_D": 0.0, "symmetry_number": 6}, "HCl": {"spin": "singlet", "reacting_bonds": ["H–Cl 1.28 Å, order 0.99"], "dipole_D": 1.26, "symmetry_number": 1}}, "reaction_enthalpy_at_298_K_kJ_mol": {"ωB97M-V": 92.8, "PW6B95-D3(BJ)": 87.0, "PBE0-D3(BJ)": 77.9, "r²SCAN-D4": 85.5, "CCSD(T)": 87.7, "range": "14.9 kJ/mol, 17% of their mean size", "signs": "agree"}, "of_which_zero_point_kJ_mol": -4.7, "reaction_entropy_at_298_K_J_mol_K": 4.7, "ωB97M-V_reaction_free_energy_at_1_bar_kJ_mol": {"100 °C": 91.0, "200 °C": 90.2, "300 °C": 89.1, "400 °C": 87.9}, "paths": [{"whole_spin": "singlet", "tries": 192, "path": "The lowest found. A lower one may exist.", "stages": [{"saddle_between": "the reactants' complex and the products' complex, by descents in DFT", "imaginary_mode_cm-1": "986i", "enthalpy_over_the_free_reactants_at_298_K_kJ_mol": {"ωB97M-V": 245.3, "PW6B95-D3(BJ)": 230.6, "PBE0-D3(BJ)": 214.9, "r²SCAN-D4": 216.3, "CCSD(T)": 250.5, "range": "35.6 kJ/mol, 15% of their mean size", "signs": "agree"}, "of_which_zero_point_kJ_mol": -0.5, "entropy_at_298_K_J_mol_K": -125.0, "parting": ["Si–Cl 2.63 Å, order 0.43", "H–Si 1.74 Å, order 0.34"], "forming": ["Si–Si 2.54 Å, order 0.56", "H–Cl 1.73 Å, order 0.29"], "other_bonds_between_the_two": ["Si–H 1.70 Å, order 0.30"], "charge_on_the_first_reactants_atoms_e": -0.19, "structure_Å": "Si 0.00 0.00 0.00; H -0.47 -0.29 1.36; H 0.86 -0.93 -0.74; H -1.24 0.15 -0.84; Cl 2.23 0.70 1.20; Si -0.03 2.42 -0.76; H -1.36 2.72 -0.19; H 0.95 3.50 -0.46; H -0.08 2.11 -2.20; H 0.98 1.37 0.20"}]}], "rates": {"°C": [100, 200, 300, 400], "log10_rate_constant_cm3_per_molecule_and_s": {"ωB97M-V": [-47.0, -39.6, -34.7, -31.3], "PW6B95-D3(BJ)": [-44.9, -38.0, -33.4, -30.1], "PBE0-D3(BJ)": [-42.7, -36.2, -32.0, -28.9], "r²SCAN-D4": [-42.9, -36.4, -32.1, -29.0], "CCSD(T)": [-47.7, -40.2, -35.2, -31.7], "range": [5.0, 4.0, 3.2, 2.8]}, "ωB97M-V_log10_chance_per_collision": [-37.6, -30.3, -25.5, -22.1], "ωB97M-V_limited_at_300_°C_by": "a saddle", "ωB97M-V_tunnelling_factor_at_the_highest_saddle": [2.0, 1.5, 1.3, 1.2]}, "run_times": ["search over shapes, conformers and spins, with the learned potential OrbMol-v2, 4 runs (2 to 8 atoms): 10 to 16 s each on 4 vCPUs (AMD EPYC, Intel Xeon).", "ωB97X-D3(BJ) relaxations and vibrations, and single points in four functionals, in PySCF, 4 runs (2 to 8 atoms): 8 to 60 s each on 4 vCPUs (AMD EPYC).", "search for a reaction's path, with the learned potential OrbMol-v2, 2 runs (10 atoms): 192 to 328 s each on 16 vCPUs (AMD EPYC).", "ωB97X-D3(BJ) saddle search and vibrations, and single points in four functionals, in PySCF (10 atoms): 551 s on 4 vCPUs (AMD EPYC).", "CCSD(T) in a triple-zeta basis, and MP2 in that and a quadruple-zeta one, in PySCF (10 atoms): 218 s on 8 vCPUs (AMD EPYC).", "CCSD(T) in a triple-zeta basis, and MP2 in that and a quadruple-zeta one, in PySCF, 4 runs (2 to 8 atoms): 4 to 59 s each on 4 vCPUs (AMD EPYC)."]}